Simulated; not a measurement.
{"formula": "Y2GeRuO8", "space_group": "C2", "property": "spontaneous polarisation and its reversal", "method": {"name": "r²SCAN, with a search for a non-polar structure from which the Berry phase could be followed, at 0 K", "program": "The DFT code, with our own scripts for that search", "known_error": "The error of these figures isn't known, since our tests against measurement counted no such run."}, "notes": ["The search went on to far references, which take a large shear, or a shift of over 1.2 Å for some atom or 0.56 Å as a root mean square.", "Of six far references that were found, DFT was given only the two that a learned potential, PET-OMat, chose after relaxing each itself. No value here is the potential's.", "References were sought only in the cell of the crystal's magnetic order. An antipolar order that needs a larger cell wasn't tried, and could lie far lower, even below the crystal.", "The remaining notes are on the crystal's structure and ground state.", "r²SCAN can choose the wrong magnetic order, or give one to a crystal that really has none."], "caution": "Some of these results are doubtful; see the notes after them.", "values": {"spontaneous_polarisation_μC_per_cm2": null, "switching_barrier_upper_bound_meV_per_atom": null, "polar_well_depth_upper_bound_meV_per_atom": null, "ideal_switching_field_upper_bound_MV_per_cm": null}, "structure": {"cell": {"a": 6.92, "b": 11.075, "c": 4.92, "beta": 131.24}, "sites": [["Y", "2a", 0, 0, 0], ["Y", "2b", 0, 0.2653, 0.5], ["Ge", "2a", 0, 0.5118, 0], ["Ru", "2b", 0, 0.724, 0.5], ["O", "4c", 0.1434, 0.8337, 0.4064], ["O", "4c", 0.1571, 0.4247, 0.9], ["O", "4c", 0.2183, 0.5976, 0.4112], ["O", "4c", 0.2259, 0.1712, 0.0533]], "relaxed_in": "r²SCAN", "starting_structure": "a guess, made by putting other elements into another crystal's structure, and relaxing or resizing it with learned potentials"}, "ground_state": {"method": "r²SCAN", "program": "dft", "energy_above_hull_meV_per_atom": 18, "magnetic_order": "antiferromagnetic"}, "notes_on_the_results": {"notes": ["No polarisation or barrier is given. The reference is a non-polar structure halfway to the reversed crystal, but it came out with no gap, or one under 0.15 eV, which in a magnet may be a failing of the calculation. Each atom is taken straight to a nearby place of its kind in the reversed copy, so routes on which a group turns far, and most on which layers slide, aren't tried.", "Relaxed with its symmetry held, the reference has space group F222, and came out 434 meV per atom above the crystal.", "With its own axes and origin, it has a = 7.385 Å, b = 7.675 Å and c = 10.607 Å, with Y at 4a (0, 0, 0), Y at 4c (0.25, 0.25, 0.25), Ge at 4d (0.25, 0.25, 0.75), Ru at 4b (0, 0, 0.5), O at 8f (0, 0.2778, 0), O at 8j (0.5253, 0.25, 0.25) and O at 16k (0.2306, 0.0157, 0.6219).", "The reference lies so high that it says little of how firmly the crystal is polar, and no depth is given for the polar well.", "A far one, in space group P-1, lies 402 meV per atom above the crystal. It gives no polarisation, since its moments aren't the crystal's.", "The remaining notes are on the crystal's structure and ground state.", "Without a U, the gap in r²SCAN of a compound with moments on an open d shell can be several times too narrow.", "The ground state leaves out spin–orbit coupling, which is strong on Ru, and can change or remove the moments, and with them the order and any gap."]}, "run_times": {"this_property": ["r²SCAN relaxation, 12 runs (24 atoms): from 17 s (128 k-points, 2 steps) to 4.7 min (80 k-points, spin-polarised, 33 steps) on 16 vCPUs (Intel Xeon), summing to 17 min.", "r²SCAN single point, 6 runs: from 15 s (24 atoms, 120 k-points) to 2.6 min (24 atoms, 392 k-points, spin-polarised) on 16 vCPUs, summing to 5.7 min.", "r²SCAN single point (12 atoms, 600 k-points): 41 s on 4 vCPUs (Intel Xeon).", "r²SCAN single point with band energies, 4 runs (12 atoms): from 9 s (150 k-points, bands at 30 k-points) to 37 s (288 k-points, bands at 266 k-points) on 16 vCPUs (Intel Xeon), summing to 84 s.", "r²SCAN single point with band energies (12 atoms, 288 k-points, bands at 8 k-points): 24 s on 4 vCPUs (Intel Xeon).", "The learned potential PET-OMat, screening of polarisation-switching paths (24 atoms, 6 paths): 54 s on 4 vCPUs (AMD EPYC).", "Together these used 6.6 vCPU-hours."]}}